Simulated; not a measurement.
{"material": "Pnma Ni₂Ge(001) on P6₃mc ZnO(11-20)", "family": "metals on semiconductors and insulators", "design": {"substrate": "ZnO", "film": "Ni2Ge", "fit": 1}, "method": "One abrupt interface between two stoichiometric slabs in vacuum, at 0 K, with the film strained to the substrate. Indices are on the axes of each space group's standard setting. Each crystal was relaxed beforehand in r²SCAN+rVV10 in VASP. The learned potential PET-MAD ranked its faces and endings, and with D3 chose the arrangement, and but for magnetic metals and some other magnets set the film's thinning and inner displacements and each slab's far face, which DFT holds as they are. r²SCAN+rVV10 in our DFT code (PAW, 480 eV, dipole correction) relaxed up to 6 Å on each side of the interface, and the same atoms of each slab alone, for up to three pairs of endings. The values are those of the pair with the highest work of separation less the cost of its two cuts, which is the potential's less what the bare slabs gain in DFT. Band edges are those of the unstrained bulk crystals in HSE06, plus any spin–orbit shift from r²SCAN in VASP, lined up by the atoms' potentials in each slab's middle, and followed to the interface along any field there.", "check_against_measurements": {"summary": "The barriers were compared with published measurements on 249 pairs, whatever face was measured and with a pair's two barriers related by its measured gap, and were 0.45 eV off for electrons and 0.53 for holes (root mean square), with the largest misses on wide gaps. Their differences between two substrates under one metal beat predicting none, though for electrons only narrowly without the gaps of over 5 eV, but those between two metals on one substrate didn't: they were 0.44 eV off against 0.38, though 70% of those measured at 0.2 eV or more had the right sign. The works were compared with those of 62 pairs, mostly from liquid drops on ceramics or glass and then raised by 28% (the median by which the solid metals' calculated surface energies exceed their liquids' measured surface tensions), and were 0.76 J/m² too high on average, most of all on nitrides, SiC and diamond, and their differences were worse than predicting none (1.04 against 0.54 J/m²). The dipole is unchecked. Where two metals' barriers were calculated to differ by 0.65 eV or more, the measured difference was typically a third of that, so a ranking of metals is the calculation's, and may not hold in real contacts. The 25 electron barriers that were calculated at 0.6 eV or less, with 1.5 eV or more for holes, were 0.5 eV too low on average. About a fifth of the library was added after this comparison: most of its magnets, ordered alloys and semimetals, every crystal of over 24 atoms, and those with Pr, Nd or a noble gas. Eleven electron barriers with those metals, seven of them Cr's, were then 0.77 eV off, or 0.43 without Cr on BN, which was 2.2 eV too low. Three more were stopped unfinished.", "properties": {"electron barrier": {"bar": "missed, with an error in a change of substrate of 0.63 eV, against a bar of 0.40 and 1.31 for predicting no change", "least_change_taken_as_resolved": "0.65 eV"}, "hole barrier": {"bar": "missed, with an error in a change of substrate of 0.80 eV, against a bar of 0.40 and 1.71 for predicting no change", "least_change_taken_as_resolved": "0.8 eV"}}, "failed": {"a barrier's change between two metals on one substrate": "an error of 0.44 eV, against a bar of 0.40 and 0.38 for predicting no change", "work of separation": "an error in a change of 1.04 J/m², against a bar of 0.45 and 0.54 for predicting no change"}}, "known_limit": "Against measurements of liquid metals on crystals with a gap, this method's works of separation did worse than predicting no change. They are those of ideal, clean faces, and can be many times the measured ones, above all on diamond, SiC and nitrides.", "warnings": ["Nothing tests how far the two crystals would react in time, or whether this interface could be grown. Other faces, endings or oxygen contents can give very different values."], "caution": "Some of these results are doubtful; see the notes after them.", "substrate": {"formula": "ZnO", "space_group": "P6_3mc", "lattice_lengths_A": [3.232, 3.232, 5.202], "face": "(11-20)", "cells_in_the_ending": 1, "outer_planes_before_relaxing": "Zn₂O₂, Zn₂O₂ at 1.6 Å", "on_the_relaxed_bare_face": "each element's outermost atom lies at a depth of 0.0 Å for O and 0.2 Å for Zn", "hse06_gap_eV": 2.52, "r2scan_rvv10_gap_without_spin_orbit_coupling_eV": 1.19, "spin_orbit_coupling_included": true, "bare_ionisation_energy_eV": 7.15, "bare_electron_affinity_eV": 4.62}, "film": {"formula": "Ni2Ge", "space_group": "Pnma", "lattice_lengths_A": [5.055, 3.787, 7.165], "face": "(001)", "cells_in_the_ending": 1, "outer_planes_before_relaxing": "Ni, Ni at 0.6 Å, Ge at 1.3 Å, Ni at 1.7 Å", "on_the_relaxed_bare_face": "each element's outermost atom lies at a depth of 0.0 Å for Ni and 0.6 Å for Ge", "note": "The lattice lengths are the unstrained crystal's, and the bare levels the strained film's.", "bare_work_function_eV": 4.73}, "fit": "3 cells of Ni₂Ge(001) on 2 of ZnO(11-20), with [100] along [0001], in 58.2 Å² and 184 atoms; the film is strained by +2.9% and −1.4% in the plane and −0.2% along its normal", "values": {"electron_barrier_eV": 0.11, "hole_barrier_eV": 2.41, "work_of_separation_J_per_m2": 1.68, "shortest_distance_across_A": 1.94, "interface_dipole_eV": -0.01}, "standard_errors": {"electron_barrier_eV": 0.2, "hole_barrier_eV": 0.2, "interface_dipole_eV": 0.2}, "definitions": {"electron_barrier_eV": "The substrate's conduction edge less the Fermi level.", "hole_barrier_eV": "The Fermi level less the substrate's valence edge.", "work_of_separation_J_per_m2": "The energy to part the interface into two relaxed slabs, with the film still strained.", "shortest_distance_across_A": "The shortest distance between an atom of the substrate and one of the film.", "interface_dipole_eV": "How far joining raises the film's levels against the substrate's, from where a common vacuum level puts them.", "standard_errors": "Rough allowances for tied endings, a field in a slab, charge in r²SCAN's bands or a semimetal's gap on the k-mesh. They aren't statistical, and leave out the method's own error."}, "search": ["the learned potential PET-MAD, with D3's dispersion, relaxed 48 placings of 3 pairs of endings, and has a work of separation of 1.76 J/m² for this one", "ZnO ends, before relaxing and in one cell of its face, in Zn₂O₂, Zn₂O₂ at 1.6 Å", "Ni₂Ge ends, before relaxing and in one cell of its face, in Ni, Ni at 0.6 Å, Ge at 1.3 Å, Ni at 1.7 Å"], "other_endings": ["in the same DFT with Ni₂Ge ending in Ni, Ge at 0.4 Å, Ni at 1.1 Å, Ni at 1.7 Å, which ranks 0.17 J/m² behind: electron barrier 0.18 eV, hole barrier 2.35 eV, dipole −0.25 eV and work of separation 1.47 J/m², with a bare work function of 4.55 eV for Ni₂Ge and Ni–O nearest across (its joined cell's furthest atom, of Ni, moved 0.79 Å; less sure, for charge in r²SCAN's own bands)", "in the same DFT with Ni₂Ge ending in Ge, Ni at 0.4 Å, Ni at 1.2 Å, Ge at 1.6 Å, which ranks 0.33 J/m² behind: electron barrier 0.07 eV, hole barrier 2.45 eV, dipole +0.20 eV and work of separation 1.34 J/m², with a bare work function of 4.90 eV for Ni₂Ge and Ge–O nearest across (its joined cell's furthest atom, of Zn, moved 0.61 Å; less sure, for charge in r²SCAN's own bands)"], "bonding": "shortest distance across 1.94 Å (Ni–O, the film's atom first); contacts within 1.17 times their covalent radii and 0.7 Å of both atoms' shortest: Ni–O 6.9 per nm² at 1.94–2.19 Å, Ge–O 1.7 per nm² at 2.01 Å, Ni–Zn 17.2 per nm² at 2.35–2.81 Å, Ge–Zn 1.7 per nm² at 2.71 Å", "structure": {"cell_A": [[5.202, 0.0, 0.0], [0.0, 11.196, 0.0], [0.0, 0.0, 50.4]], "symbols": "Zn Zn O O Zn Zn O O Zn Zn O O Zn Zn O O Zn Zn O O Zn Zn O O Zn Zn O O Zn Zn O O Zn Zn O O Zn Zn O O Zn Zn O O Zn Zn O O Zn Zn O O Zn Zn O O Zn Zn O O Zn Zn O O Zn Zn O O Zn Zn O O Zn Zn O O Zn Zn O O Zn Zn O O Zn Zn O O Zn Zn O O Zn Zn O O Zn Zn O O Zn Zn O O Zn Zn O O Zn Zn O O Ge Ni Ni Ge Ni Ni Ge Ni Ni Ge Ni Ni Ge Ni Ni Ge Ni Ni Ge Ni Ni Ge Ni Ni Ge Ni Ni Ge Ni Ni Ge Ni Ni Ge Ni Ni Ge Ni Ni Ge Ni Ni Ge Ni Ni Ge Ni Ni Ge Ni Ni Ge Ni Ni Ge Ni Ni Ge Ni Ni Ge Ni Ni Ge Ni Ni Ge Ni Ni Ge Ni Ni", "substrate_atoms": 112, "positions_from_the_learned_potential_A": [[5.06, 0.71, 7.55], [2.47, 4.9, 7.55], [3.24, 0.98, 7.3], [0.64, 4.63, 7.31], [5.2, 3.69, 8.87], [2.6, 1.91, 8.88], [3.23, 3.76, 8.93], [0.63, 1.84, 8.93], [5.19, 0.92, 10.56], [2.59, 4.68, 10.56], [3.22, 0.95, 10.52], [0.62, 4.65, 10.52], [0.0, 3.73, 12.15], [2.6, 1.87, 12.15], [3.23, 3.73, 12.15], [0.63, 1.87, 12.15], [0.0, 0.93, 13.76], [2.6, 4.66, 13.76], [3.23, 0.93, 13.76], [0.63, 4.66, 13.76], [0.0, 3.73, 15.38], [2.6, 1.87, 15.38], [3.23, 3.73, 15.38], [0.63, 1.87, 15.38], [0.0, 0.93, 16.99], [2.6, 4.66, 16.99], [3.23, 0.93, 16.99], [0.63, 4.66, 16.99], [0.0, 3.73, 18.61], [2.6, 1.87, 18.61], [3.23, 3.73, 18.61], [0.63, 1.87, 18.61], [0.0, 0.93, 20.23], [2.6, 4.66, 20.23], [3.23, 0.93, 20.23], [0.63, 4.66, 20.23], [0.0, 3.73, 21.84], [2.6, 1.87, 21.84], [3.23, 3.73, 21.84], [0.63, 1.87, 21.84], [0.01, 0.94, 23.46], [2.59, 4.66, 23.44], [3.23, 0.93, 23.45], [0.61, 4.65, 23.49], [5.19, 3.68, 25.09], [2.57, 1.86, 25.02], [3.21, 3.71, 25.05], [0.6, 1.82, 25.14], [5.19, 0.92, 26.79], [2.58, 4.68, 26.6], [3.21, 0.94, 26.66], [0.62, 4.65, 26.69], [0.11, 4.15, 28.49], [2.45, 1.88, 28.12], [3.24, 3.77, 28.23], [0.49, 2.08, 28.34], [5.06, 6.31, 7.55], [2.47, 10.49, 7.55], [3.24, 6.58, 7.3], [0.64, 10.23, 7.31], [5.2, 9.29, 8.87], [2.6, 7.51, 8.88], [3.23, 9.36, 8.93], [0.63, 7.44, 8.93], [5.19, 6.51, 10.56], [2.59, 10.28, 10.56], [3.22, 6.55, 10.52], [0.62, 10.25, 10.52], [0.0, 9.33, 12.15], [2.6, 7.46, 12.15], [3.23, 9.33, 12.15], [0.63, 7.46, 12.15], [0.0, 6.53, 13.76], [2.6, 10.26, 13.76], [3.23, 6.53, 13.76], [0.63, 10.26, 13.76], [0.0, 9.33, 15.38], [2.6, 7.46, 15.38], [3.23, 9.33, 15.38], [0.63, 7.46, 15.38], [0.0, 6.53, 16.99], [2.6, 10.26, 16.99], [3.23, 6.53, 16.99], [0.63, 10.26, 16.99], [0.0, 9.33, 18.61], [2.6, 7.46, 18.61], [3.23, 9.33, 18.61], [0.63, 7.46, 18.61], [0.0, 6.53, 20.23], [2.6, 10.26, 20.23], [3.23, 6.53, 20.23], [0.63, 10.26, 20.23], [0.0, 9.33, 21.84], [2.6, 7.46, 21.84], [3.23, 9.33, 21.84], [0.63, 7.46, 21.84], [0.0, 6.52, 23.44], [2.6, 10.28, 23.42], [3.23, 6.52, 23.44], [0.62, 10.27, 23.46], [0.0, 9.36, 25.08], [2.59, 7.5, 24.99], [3.24, 9.35, 25.03], [0.61, 7.49, 25.05], [5.16, 6.49, 26.58], [2.64, 10.26, 26.65], [3.19, 6.52, 26.59], [0.67, 10.25, 26.73], [0.23, 9.13, 28.28], [2.61, 7.43, 28.2], [3.41, 9.21, 28.07], [0.55, 7.16, 28.36], [5.13, 8.07, 43.1], [2.4, 8.07, 42.64], [0.76, 6.2, 41.9], [3.15, 6.2, 41.57], [4.4, 8.07, 40.77], [1.77, 8.07, 40.19], [0.42, 6.2, 39.57], [3.27, 6.2, 39.2], [4.97, 8.07, 38.29], [2.65, 8.06, 37.92], [1.28, 6.21, 37.28], [3.88, 6.21, 36.63], [0.05, 8.06, 35.98], [2.38, 8.08, 35.6], [0.66, 6.2, 34.69], [3.02, 6.2, 34.31], [4.39, 8.06, 33.7], [1.8, 8.03, 33.1], [0.46, 6.17, 32.3], [3.28, 6.05, 31.96], [5.09, 8.13, 31.19], [2.73, 8.07, 30.82], [1.44, 6.23, 30.05], [4.24, 6.36, 29.72], [5.13, 0.6, 43.1], [2.4, 0.6, 42.64], [0.76, 9.93, 41.9], [3.15, 9.93, 41.57], [4.4, 0.6, 40.77], [1.77, 0.6, 40.19], [0.42, 9.93, 39.57], [3.27, 9.93, 39.2], [4.97, 0.6, 38.29], [2.65, 0.6, 37.92], [1.28, 9.94, 37.28], [3.88, 9.94, 36.63], [0.05, 0.6, 35.98], [2.38, 0.61, 35.6], [0.7, 9.93, 34.79], [3.02, 9.94, 34.39], [4.38, 0.63, 33.72], [1.81, 0.66, 33.08], [0.45, 9.93, 32.52], [3.33, 9.96, 32.14], [5.07, 0.54, 31.23], [2.72, 0.61, 30.73], [1.34, 9.94, 30.37], [3.83, 9.97, 29.79], [5.13, 4.33, 43.1], [2.4, 4.33, 42.64], [0.76, 2.47, 41.9], [3.15, 2.47, 41.57], [4.4, 4.33, 40.77], [1.77, 4.33, 40.19], [0.42, 2.47, 39.57], [3.27, 2.47, 39.2], [4.97, 4.34, 38.29], [2.65, 4.33, 37.92], [1.28, 2.48, 37.28], [3.88, 2.48, 36.63], [0.05, 4.33, 35.98], [2.38, 4.34, 35.6], [0.67, 2.47, 34.72], [3.01, 2.49, 34.3], [4.39, 4.34, 33.63], [1.75, 4.35, 33.16], [0.39, 2.51, 32.38], [3.25, 2.67, 31.93], [5.07, 4.34, 30.98], [2.83, 4.35, 30.09], [1.4, 2.45, 30.27], [4.23, 2.17, 29.74]], "relaxed_positions_A": [[5.06, 0.71, 7.55], [2.47, 4.9, 7.55], [3.24, 0.98, 7.3], [0.64, 4.63, 7.31], [5.2, 3.69, 8.87], [2.6, 1.91, 8.88], [3.23, 3.76, 8.93], [0.63, 1.84, 8.93], [5.19, 0.92, 10.56], [2.59, 4.68, 10.56], [3.22, 0.95, 10.52], [0.62, 4.65, 10.52], [0.0, 3.73, 12.15], [2.6, 1.87, 12.15], [3.23, 3.73, 12.15], [0.63, 1.87, 12.15], [0.0, 0.93, 13.76], [2.6, 4.66, 13.76], [3.23, 0.93, 13.76], [0.63, 4.66, 13.76], [0.0, 3.73, 15.38], [2.6, 1.87, 15.38], [3.23, 3.73, 15.38], [0.63, 1.87, 15.38], [0.0, 0.93, 16.99], [2.6, 4.66, 16.99], [3.23, 0.93, 16.99], [0.63, 4.66, 16.99], [0.0, 3.73, 18.61], [2.6, 1.87, 18.61], [3.23, 3.73, 18.61], [0.63, 1.87, 18.61], [0.0, 0.93, 20.23], [2.6, 4.66, 20.23], [3.23, 0.93, 20.23], [0.63, 4.66, 20.23], [0.0, 3.73, 21.84], [2.6, 1.87, 21.84], [3.23, 3.73, 21.84], [0.63, 1.87, 21.84], [0.0, 0.94, 23.47], [2.59, 4.66, 23.45], [3.23, 0.94, 23.45], [0.61, 4.64, 23.49], [5.18, 3.68, 25.11], [2.57, 1.85, 25.04], [3.21, 3.7, 25.05], [0.6, 1.82, 25.14], [5.18, 0.91, 26.81], [2.57, 4.67, 26.62], [3.2, 0.93, 26.66], [0.61, 4.65, 26.69], [0.09, 4.17, 28.5], [2.45, 1.86, 28.15], [3.22, 3.74, 28.22], [0.49, 2.08, 28.34], [5.06, 6.31, 7.55], [2.47, 10.49, 7.55], [3.24, 6.58, 7.3], [0.64, 10.23, 7.31], [5.2, 9.29, 8.87], [2.6, 7.51, 8.88], [3.23, 9.36, 8.93], [0.63, 7.44, 8.93], [5.19, 6.51, 10.56], [2.59, 10.28, 10.56], [3.22, 6.55, 10.52], [0.62, 10.25, 10.52], [0.0, 9.33, 12.15], [2.6, 7.46, 12.15], [3.23, 9.33, 12.15], [0.63, 7.46, 12.15], [0.0, 6.53, 13.76], [2.6, 10.26, 13.76], [3.23, 6.53, 13.76], [0.63, 10.26, 13.76], [0.0, 9.33, 15.38], [2.6, 7.46, 15.38], [3.23, 9.33, 15.38], [0.63, 7.46, 15.38], [0.0, 6.53, 16.99], [2.6, 10.26, 16.99], [3.23, 6.53, 16.99], [0.63, 10.26, 16.99], [0.0, 9.33, 18.61], [2.6, 7.46, 18.61], [3.23, 9.33, 18.61], [0.63, 7.46, 18.61], [0.0, 6.53, 20.23], [2.6, 10.26, 20.23], [3.23, 6.53, 20.23], [0.63, 10.26, 20.23], [0.0, 9.33, 21.84], [2.6, 7.46, 21.84], [3.23, 9.33, 21.84], [0.63, 7.46, 21.84], [-0.0, 6.52, 23.45], [2.59, 10.28, 23.43], [3.23, 6.51, 23.43], [0.62, 10.27, 23.45], [0.0, 9.37, 25.09], [2.59, 7.5, 25.0], [3.24, 9.34, 25.01], [0.62, 7.49, 25.05], [5.17, 6.51, 26.6], [2.65, 10.25, 26.66], [3.21, 6.5, 26.56], [0.68, 10.26, 26.72], [0.27, 9.16, 28.32], [2.63, 7.4, 28.19], [3.46, 9.18, 28.03], [0.6, 7.19, 28.33], [5.18, 8.07, 43.1], [2.45, 8.07, 42.65], [0.81, 6.21, 41.91], [3.2, 6.2, 41.58], [4.45, 8.07, 40.78], [1.82, 8.07, 40.2], [0.47, 6.21, 39.58], [3.32, 6.2, 39.21], [5.02, 8.07, 38.29], [2.7, 8.07, 37.93], [1.33, 6.21, 37.29], [3.94, 6.21, 36.64], [0.1, 8.07, 35.99], [2.43, 8.08, 35.61], [0.7, 6.2, 34.71], [3.04, 6.2, 34.32], [4.43, 8.05, 33.72], [1.83, 8.02, 33.08], [0.44, 6.16, 32.31], [3.24, 6.03, 31.97], [5.11, 8.14, 31.19], [2.74, 8.07, 30.81], [1.42, 6.23, 30.07], [4.21, 6.35, 29.75], [5.18, 0.61, 43.1], [2.45, 0.61, 42.65], [0.81, 9.94, 41.91], [3.2, 9.94, 41.58], [4.45, 0.61, 40.78], [1.82, 0.61, 40.2], [0.47, 9.94, 39.58], [3.32, 9.93, 39.21], [5.02, 0.61, 38.29], [2.7, 0.6, 37.93], [1.33, 9.95, 37.29], [3.94, 9.95, 36.64], [0.1, 0.6, 35.99], [2.43, 0.62, 35.61], [0.74, 9.93, 34.79], [3.06, 9.94, 34.39], [4.42, 0.64, 33.76], [1.83, 0.67, 33.05], [0.47, 9.94, 32.54], [3.35, 9.96, 32.14], [5.08, 0.54, 31.24], [2.74, 0.61, 30.73], [1.34, 9.95, 30.39], [3.8, 9.97, 29.77], [5.18, 4.34, 43.1], [2.45, 4.34, 42.65], [0.81, 2.47, 41.91], [3.2, 2.47, 41.58], [4.45, 4.34, 40.78], [1.82, 4.34, 40.2], [0.47, 2.47, 39.58], [3.32, 2.47, 39.21], [5.02, 4.34, 38.29], [2.7, 4.34, 37.93], [1.33, 2.48, 37.29], [3.94, 2.48, 36.64], [0.1, 4.34, 35.99], [2.43, 4.35, 35.61], [0.71, 2.48, 34.74], [3.03, 2.49, 34.3], [4.42, 4.35, 33.67], [1.76, 4.35, 33.15], [0.38, 2.52, 32.41], [3.24, 2.69, 31.93], [5.06, 4.33, 30.97], [2.82, 4.35, 30.09], [1.4, 2.46, 30.3], [4.26, 2.16, 29.72]], "largest_force_eV_per_A": 0.029}, "notes_on_the_results": {"warnings": ["The Fermi level has reached r²SCAN's own conduction band, whose carriers hold it back, so the barriers are less sure. The edges are read just behind the relaxed atoms."]}, "run_times": ["structure search with the learned potential PET-MAD and D3 (184 atoms): 467 s on 16 vCPUs (AMD EPYC).", "r²SCAN+rVV10 potentials and edges of a bulk crystal in our DFT code (4 atoms): 4 s on 16 vCPUs (AMD EPYC).", "HSE06 band edges of a bulk crystal in our DFT code (4 atoms): 13 s on 16 vCPUs (Intel Xeon).", "r²SCAN+rVV10 relaxation of a slab in our DFT code, 7 runs (72 to 184 atoms): 82 to 1,116 s each on 16 vCPUs (AMD EPYC).", "r²SCAN+rVV10 single point of a slab in our DFT code, 3 runs (184 atoms): 391 to 556 s each on 60 vCPUs (AMD EPYC, Intel Xeon).", "r²SCAN+rVV10 single point of a slab in our DFT code, 4 runs (72 to 112 atoms): 121 to 229 s each on 16 vCPUs (AMD EPYC, Intel Xeon)."]}